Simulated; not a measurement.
{"material": "R-3m NaYS₂(0001) on P-3m1 CaMg₂Bi₂(0001)", "family": "junctions of semiconductors and insulators", "design": {"substrate": "CaMg2Bi2", "film": "NaYS2", "fit": 1}, "method": "One abrupt interface between two stoichiometric slabs in vacuum, at 0 K, with the film strained to the substrate. Indices are on the axes of each space group's standard setting. Each crystal was relaxed beforehand in r²SCAN+rVV10 in VASP. The learned potential PET-MAD ranked its faces and endings, and with D3 chose the arrangement, and but for magnetic metals and some other magnets set the film's thinning and inner displacements and each slab's far face, which DFT holds as they are. r²SCAN+rVV10 in our DFT code (PAW, 480 eV, dipole correction) relaxed up to 6 Å on each side of the interface, and the same atoms of each slab alone, for up to three pairs of endings. The values are those of the pair with the highest work of separation less the cost of its two cuts, which is the potential's less what the bare slabs gain in DFT. Band edges are those of the unstrained bulk crystals in HSE06, plus any spin–orbit shift, lined up by the atoms' potentials in each slab's middle, and followed to the interface along any field there. The spin–orbit shifts of CaMg₂Bi₂ are HSE06's own, on that build. They're how far the whole zone's edges move, against the mean potential, when the coupling is turned on. The spin–orbit shifts of NaYS₂ are from r²SCAN in VASP.", "check_against_measurements": {"summary": "The valence offsets were compared with published measurements on 103 pairs, whatever face was measured, and the conduction offsets on 40, many of them derived from measured gaps. They were 0.91 and 0.93 eV off (root mean square). Half of the valence offsets were within 0.38 eV, but 19 missed by over 1 eV, and the worst by 3.9 eV. Sorted afterwards, those with a face that is said to be made neutral by a partly filled plane, or with a warning of a field, did no better than predicting no change, and those with a gap of over 6 eV were about 1.2 eV off. The work and the dipole are unchecked. About a fifth of the library was added after this comparison: most of its magnets, ordered alloys and semimetals, every crystal of over 24 atoms, and those with Pr, Nd or a noble gas.", "properties": {"valence offset": {"bar": "missed, with a mean error in a change of 0.92 eV, against a bar of 0.35 and 1.76 for predicting no change", "least_change_taken_as_resolved": "0.95 eV"}, "conduction offset": {"bar": "missed, with a mean error in a change of 0.70 eV, against a bar of 0.35 and 1.42 for predicting no change", "least_change_taken_as_resolved": "0.95 eV"}}}, "known_limit": "Our DFT code often warns that a k-mesh, which is shifted off Γ, lacks the crystal's symmetry. For 107 bulk crystals with that warning, the HSE06 gaps were within 0.1 eV of VASP's. Its effect on the slabs is untested.", "warnings": ["Nothing tests how far the two crystals would react in time, or whether this interface could be grown. Other faces, endings or oxygen contents can give very different values."], "caution": "Some of these results are doubtful; see the notes after them.", "substrate": {"formula": "CaMg2Bi2", "space_group": "P-3m1", "lattice_lengths_A": [4.734, 4.734, 7.651], "face": "(0001)", "cells_in_the_ending": 1, "outer_planes_before_relaxing": "Mg, Bi at 1.0 Å, Ca at 2.8 Å", "on_the_relaxed_bare_face": "each element's outermost atom lies at a depth of 0.0 Å for Mg, 0.6 Å for Bi and 2.6 Å for Ca", "hse06_gap_eV": 0.5, "r2scan_rvv10_gap_without_spin_orbit_coupling_eV": 1.05, "spin_orbit_coupling_included": true, "bare_ionisation_energy_eV": 3.22, "bare_electron_affinity_eV": 2.72}, "film": {"formula": "NaYS2", "space_group": "R-3m", "lattice_lengths_A": [3.959, 3.959, 19.667], "face": "(0001)", "cells_in_the_ending": 2, "outer_planes_before_relaxing": "Na, S₂ at 1.8 Å", "on_the_relaxed_bare_face": "each element's outermost atom lies at a depth of 0.0 Å for Na, 1.3 Å for S and 2.7 Å for Y", "note": "The lattice lengths are the unstrained crystal's, and the bare levels the strained film's.", "hse06_gap_eV": 3.18, "r2scan_rvv10_gap_without_spin_orbit_coupling_eV": 2.63, "spin_orbit_coupling_included": true, "bare_ionisation_energy_eV": 4.25, "bare_electron_affinity_eV": 1.07}, "fit": "4 cells of NaYS₂(0001) on 3 of CaMg₂Bi₂(0001), with [11-20] along [1-100], in 58.2 Å² and 93 atoms; the film is strained by +3.6% and +3.6% in the plane and −2.7% along its normal", "values": {"valence_offset_eV": -2.81, "conduction_offset_eV": -0.13, "work_of_separation_J_per_m2": 0.52, "shortest_distance_across_A": 2.71, "interface_dipole_eV": -1.79, "alignment": "between types I and II, as the two conduction edges are nearly level"}, "standard_errors": {}, "definitions": {"valence_offset_eV": "The film's valence edge less the substrate's.", "conduction_offset_eV": "The film's conduction edge less the substrate's.", "work_of_separation_J_per_m2": "The energy to part the interface into two relaxed slabs, with the film still strained.", "shortest_distance_across_A": "The shortest distance between an atom of the substrate and one of the film.", "interface_dipole_eV": "How far joining raises the film's levels against the substrate's, from where a common vacuum level puts them."}, "search": ["the learned potential PET-MAD, with D3's dispersion, relaxed 32 placings, and has a work of separation of 0.62 J/m² for this one", "CaMg₂Bi₂ ends, before relaxing and in one cell of its face, in Mg, Bi at 1.0 Å, Ca at 2.8 Å", "NaYS₂(0001) is made neutral by a partly filled outer plane, and ends, before relaxing and in 2 cells of its face, in Na, S₂ at 1.8 Å"], "other_endings": [], "bonding": "shortest distance across 2.71 Å (S–Mg, the film's atom first); contacts within 1.17 times their covalent radii and 0.7 Å of both atoms' shortest: S–Mg 3.4 per nm² at 2.71–2.73 Å, Na–Bi 6.9 per nm² at 3.01–3.66 Å, Na–Mg 6.9 per nm² at 3.10–3.46 Å", "structure": {"cell_A": [[0.0, 8.2, 0.0], [-7.101, -4.1, 0.0], [0.0, 0.0, 53.76]], "symbols": "Mg Bi Ca Bi Mg Mg Bi Ca Bi Mg Mg Bi Ca Bi Mg Mg Bi Ca Bi Mg Mg Bi Ca Bi Mg Mg Bi Ca Bi Mg Mg Bi Ca Bi Mg Mg Bi Ca Bi Mg Mg Bi Ca Bi Mg Na S S Y Y S S Na Na S S Y Y S S Na Na S S Y Y S S Na Na S S Y Y S S Na Na S S Y Y S S Na Na S S Y Y S S Na", "substrate_atoms": 45, "positions_from_the_learned_potential_A": [[-2.37, 1.37, 6.56], [-4.73, 2.74, 7.18], [-4.73, 0.0, 9.15], [-2.37, 1.37, 11.01], [-4.73, 2.73, 12.0], [-2.37, 1.37, 13.97], [-4.73, 2.73, 14.96], [-4.73, -0.0, 16.81], [-2.37, 1.37, 18.66], [-4.73, 2.73, 19.65], [-2.37, 1.37, 21.62], [-4.73, 2.74, 22.7], [-4.73, -0.12, 24.42], [-2.34, 1.28, 26.48], [-4.74, 2.76, 26.06], [-4.74, -2.73, 6.56], [-7.1, -1.36, 7.18], [-7.1, 4.1, 9.15], [-4.73, -2.73, 11.01], [-7.1, -1.37, 12.0], [-4.73, -2.73, 13.97], [-7.1, -1.37, 14.96], [0.0, 0.0, 16.81], [-4.73, -2.73, 18.66], [-7.1, -1.37, 19.65], [-4.73, -2.73, 21.62], [-0.01, 2.73, 22.57], [-0.17, 0.07, 24.48], [-4.83, -2.6, 26.33], [-0.17, 2.74, 27.75], [-0.0, 5.47, 6.56], [-2.37, -1.36, 7.18], [-2.36, 4.1, 9.15], [0.0, 5.47, 11.01], [-2.37, 6.83, 12.0], [0.0, 5.47, 13.97], [-2.37, 6.83, 14.96], [-2.37, 4.1, 16.81], [0.0, 5.47, 18.66], [-2.37, 6.83, 19.65], [0.0, 5.47, 21.62], [-2.37, 6.83, 22.57], [-2.21, 4.17, 24.49], [-7.1, 1.3, 26.38], [-2.29, 6.63, 27.58], [-4.39, 4.05, 47.2], [-2.09, 4.05, 45.82], [-5.57, -2.1, 45.91], [-6.82, 4.05, 44.45], [-3.21, 6.1, 44.36], [-4.46, 4.05, 42.96], [-0.84, 2.0, 42.96], [-5.61, -2.1, 41.21], [-2.06, 4.05, 41.21], [-3.24, 6.1, 39.47], [-6.79, 4.05, 39.47], [-0.87, 2.0, 38.02], [-4.42, 4.05, 38.02], [-5.61, -2.1, 36.56], [-2.06, 4.05, 36.56], [-6.79, 4.05, 34.83], [-3.24, 6.1, 34.83], [-4.41, 4.07, 33.05], [-0.86, 2.02, 33.07], [-2.03, 4.04, 31.6], [-5.64, -2.11, 31.62], [-6.79, 4.05, 30.19], [-3.15, 6.19, 30.03], [-4.43, 4.04, 28.86], [-4.39, -0.05, 47.2], [-2.09, -0.05, 45.82], [-5.57, 2.0, 45.91], [-6.82, -0.05, 44.45], [-3.21, 2.0, 44.36], [-4.46, -0.05, 42.96], [-0.84, 6.1, 42.96], [-5.61, 2.0, 41.21], [-2.06, -0.05, 41.21], [-3.24, 2.0, 39.47], [-6.79, -0.05, 39.47], [-0.87, 6.1, 38.02], [-4.42, -0.05, 38.02], [-5.61, 2.0, 36.56], [-2.06, -0.05, 36.56], [-6.79, -0.05, 34.83], [-3.24, 2.0, 34.83], [-4.43, -0.07, 33.03], [-0.89, 6.09, 33.05], [-2.02, -0.02, 31.59], [-5.63, 2.02, 31.66], [-6.83, -0.2, 30.07], [-3.29, 2.03, 30.26], [-4.62, 0.33, 28.52]], "relaxed_positions_A": [[-2.37, 1.37, 6.56], [-4.73, 2.74, 7.18], [-4.73, 0.0, 9.15], [-2.37, 1.37, 11.01], [-4.73, 2.73, 12.0], [-2.37, 1.37, 13.97], [-4.73, 2.73, 14.96], [-4.73, 0.0, 16.81], [-2.37, 1.37, 18.66], [-4.73, 2.73, 19.65], [-2.37, 1.37, 21.62], [-4.73, 2.74, 22.7], [-4.73, -0.12, 24.4], [-2.34, 1.28, 26.48], [-4.73, 2.76, 26.05], [-4.74, -2.73, 6.56], [-7.1, -1.36, 7.18], [-7.1, 4.1, 9.15], [-4.73, -2.73, 11.01], [-7.1, -1.37, 12.0], [-4.73, -2.73, 13.97], [-7.1, -1.37, 14.96], [0.0, 0.0, 16.81], [-4.73, -2.73, 18.66], [-7.1, -1.37, 19.65], [-4.73, -2.73, 21.62], [-0.0, 2.73, 22.57], [-0.17, 0.08, 24.47], [-4.82, -2.6, 26.33], [-0.15, 2.75, 27.69], [-0.0, 5.47, 6.56], [-2.37, -1.36, 7.18], [-2.36, 4.1, 9.15], [0.0, 5.47, 11.01], [-2.37, 6.83, 12.0], [0.0, 5.47, 13.97], [-2.37, 6.83, 14.96], [-2.37, 4.1, 16.81], [0.0, 5.47, 18.66], [-2.37, 6.83, 19.65], [0.0, 5.47, 21.62], [-2.37, 6.83, 22.58], [-2.2, 4.17, 24.47], [-7.09, 1.3, 26.39], [-2.28, 6.63, 27.56], [-4.38, 4.05, 47.2], [-2.08, 4.05, 45.83], [-5.56, -2.1, 45.91], [-6.82, 4.04, 44.46], [-3.21, 6.1, 44.36], [-4.46, 4.05, 42.96], [-0.84, 2.0, 42.96], [-5.61, -2.1, 41.21], [-2.05, 4.05, 41.21], [-3.24, 6.1, 39.48], [-6.79, 4.05, 39.48], [-0.87, 2.0, 38.02], [-4.42, 4.05, 38.02], [-5.6, -2.1, 36.56], [-2.05, 4.05, 36.56], [-6.79, 4.05, 34.83], [-3.24, 6.1, 34.83], [-4.4, 4.06, 33.09], [-0.86, 2.01, 33.11], [-2.03, 4.04, 31.62], [-5.62, -2.11, 31.64], [-6.78, 4.05, 30.24], [-3.16, 6.17, 30.08], [-4.43, 4.03, 28.86], [-4.38, -0.05, 47.2], [-2.08, -0.05, 45.83], [-5.56, 2.0, 45.91], [-6.82, -0.06, 44.46], [-3.21, 2.0, 44.36], [-4.46, -0.05, 42.96], [-0.84, 6.1, 42.96], [-5.61, 2.0, 41.21], [-2.05, -0.05, 41.21], [-3.24, 2.0, 39.48], [-6.79, -0.05, 39.48], [-0.87, 6.1, 38.02], [-4.42, -0.05, 38.02], [-5.6, 2.0, 36.56], [-2.05, -0.05, 36.56], [-6.79, -0.05, 34.83], [-3.24, 2.0, 34.83], [-4.42, -0.07, 33.08], [-0.89, 6.08, 33.1], [-2.02, -0.02, 31.61], [-5.63, 2.01, 31.67], [-6.81, -0.18, 30.12], [-3.29, 2.02, 30.29], [-4.62, 0.34, 28.51]], "largest_force_eV_per_A": 0.069}, "notes_on_the_results": {"warnings": ["In the slab of NaYS₂, the elements' potentials have shifted from the bulk's by amounts that differ by 0.30 eV, and their mean places its edges.", "NaYS₂'s bare levels, and so the dipole, are those of its partly filled plane, and may be far from a real surface's. So may the line-up, where the crystals hardly bond.", "The joined cell has rearranged, moving an atom of Mg in CaMg₂Bi₂ by 1.3 Å, and another search could end elsewhere.", "The comparison with measurements had no search of the whole zone, and took every spin–orbit shift from r²SCAN, so it doesn't test how the edges of CaMg₂Bi₂ are found here."]}, "run_times": ["structure search with the learned potential PET-MAD and D3 (93 atoms): 103 s on 16 vCPUs (AMD EPYC).", "r²SCAN+rVV10 potentials and edges of a bulk crystal in our DFT code, 2 runs (4 to 5 atoms): 5 to 6 s each on 16 vCPUs (AMD EPYC).", "HSE06 band edges of a bulk crystal in our DFT code, 2 runs (4 to 5 atoms): 6 to 15 s each on 16 vCPUs (AMD EPYC).", "r²SCAN+rVV10 relaxation of a slab in our DFT code, 3 runs (45 to 93 atoms): 19 to 62 s each on 16 vCPUs (AMD EPYC).", "r²SCAN+rVV10 single point of a slab in our DFT code, 3 runs (45 to 93 atoms): 31 to 279 s each on 16 vCPUs (AMD EPYC, Intel Xeon).", "HSE06 band edges of CaMg₂Bi₂, at listed points and over the zone, in our DFT code (5 atoms): 13 s on 16 vCPUs (AMD EPYC).", "HSE06 band edges of CaMg₂Bi₂ over the zone, without and with spin–orbit coupling, each started from r²SCAN, in our DFT code (5 atoms): 109 s on 16 vCPUs (Intel Xeon).", "HSE06 band edges of NaYS₂, at listed points and over the zone, in our DFT code (4 atoms): 10 s on 16 vCPUs (AMD EPYC)."]}